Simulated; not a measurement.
{"material": "P6₃mc CuI(10-10) on Cmcm CaSO₄(100)", "family": "junctions of semiconductors and insulators", "design": {"substrate": "CaSO4", "film": "CuI P6_3mc", "fit": 1}, "method": "One abrupt interface between two stoichiometric slabs in vacuum, at 0 K, with the film strained to the substrate. Indices are on the axes of each space group's standard setting. Each crystal was relaxed beforehand in r²SCAN+rVV10 in VASP. The learned potential PET-MAD ranked its faces and endings, and with D3 chose the arrangement, and but for magnetic metals and some other magnets set the film's thinning and inner displacements and each slab's far face, which DFT holds as they are. r²SCAN+rVV10 in our DFT code (PAW, 480 eV, dipole correction) relaxed up to 6 Å on each side of the interface, and the same atoms of each slab alone, for up to three pairs of endings. The values are those of the pair with the highest work of separation less the cost of its two cuts, which is the potential's less what the bare slabs gain in DFT. Band edges are those of the unstrained bulk crystals in HSE06, plus any spin–orbit shift from r²SCAN in VASP, lined up by the atoms' potentials in each slab's middle, and followed to the interface along any field there.", "check_against_measurements": {"summary": "The valence offsets were compared with published measurements on 103 pairs, whatever face was measured, and the conduction offsets on 40, many of them derived from measured gaps. They were 0.91 and 0.93 eV off (root mean square). Half of the valence offsets were within 0.38 eV, but 19 missed by over 1 eV, and the worst by 3.9 eV. Sorted afterwards, those with a face that is said to be made neutral by a partly filled plane, or with a warning of a field, did no better than predicting no change, and those with a gap of over 6 eV were about 1.2 eV off. The work and the dipole are unchecked. About a fifth of the library was added after this comparison: most of its magnets, ordered alloys and semimetals, every crystal of over 24 atoms, and those with Pr, Nd or a noble gas.", "properties": {"valence offset": {"bar": "missed, with a mean error in a change of 0.92 eV, against a bar of 0.35 and 1.76 for predicting no change", "least_change_taken_as_resolved": "0.95 eV"}, "conduction offset": {"bar": "missed, with a mean error in a change of 0.70 eV, against a bar of 0.35 and 1.42 for predicting no change", "least_change_taken_as_resolved": "0.95 eV"}}}, "warnings": ["Nothing tests how far the two crystals would react in time, or whether this interface could be grown. Other faces, endings or oxygen contents can give very different values."], "caution": "Some of these results are doubtful; see the notes after them.", "substrate": {"formula": "CaSO4", "space_group": "Cmcm", "lattice_lengths_A": [6.945, 6.18, 6.971], "face": "(100)", "cells_in_the_ending": 1, "outer_planes_before_relaxing": "O₂, Ca₂S₂O₄ at 1.2 Å, O₂ at 2.4 Å", "on_the_relaxed_bare_face": "each element's outermost atom lies at a depth of 0.0 Å for O, 1.1 Å for S and 1.2 Å for Ca", "hse06_gap_eV": 8.22, "r2scan_rvv10_gap_without_spin_orbit_coupling_eV": 6.95, "spin_orbit_coupling_included": false, "bare_ionisation_energy_eV": 8.83, "bare_electron_affinity_eV": 0.61}, "film": {"formula": "CuI", "space_group": "P6_3mc", "lattice_lengths_A": [4.216, 4.216, 6.964], "face": "(10-10)", "cells_in_the_ending": 1, "outer_planes_before_relaxing": "CuI, CuI at 1.2 Å", "on_the_relaxed_bare_face": "each element's outermost atom lies at a depth of 0.0 Å for I and 1.3 Å for Cu", "note": "The lattice lengths are the unstrained crystal's, and the bare levels the strained film's.", "hse06_gap_eV": 2.59, "r2scan_rvv10_gap_without_spin_orbit_coupling_eV": 1.72, "spin_orbit_coupling_included": true, "bare_ionisation_energy_eV": 5.55, "bare_electron_affinity_eV": 2.96}, "fit": "3 cells of CuI(10-10) on 2 of CaSO₄(100), with [0001] along [001], in 86.2 Å² and 204 atoms; the film is strained by +0.1% and −2.3% in the plane and +1.3% along its normal", "values": {"valence_offset_eV": 3.58, "conduction_offset_eV": -2.05, "work_of_separation_J_per_m2": 0.16, "shortest_distance_across_A": 2.11, "interface_dipole_eV": 0.31, "alignment": "straddling (type I), with the lower conduction edge in CuI and the higher valence edge in CuI"}, "standard_errors": {}, "definitions": {"valence_offset_eV": "The film's valence edge less the substrate's.", "conduction_offset_eV": "The film's conduction edge less the substrate's.", "work_of_separation_J_per_m2": "The energy to part the interface into two relaxed slabs, with the film still strained.", "shortest_distance_across_A": "The shortest distance between an atom of the substrate and one of the film.", "interface_dipole_eV": "How far joining raises the film's levels against the substrate's, from where a common vacuum level puts them."}, "search": ["the learned potential PET-MAD, with D3's dispersion, relaxed 32 placings, and has a work of separation of 0.21 J/m² for this one", "CaSO₄ ends, before relaxing and in one cell of its face, in O₂, Ca₂S₂O₄ at 1.2 Å, O₂ at 2.4 Å", "CuI ends, before relaxing and in one cell of its face, in CuI, CuI at 1.2 Å"], "other_endings": [], "bonding": "shortest distance across 2.11 Å (Cu–O, the film's atom first); contacts within 1.17 times their covalent radii and 0.7 Å of both atoms' shortest: Cu–O 1.2 per nm² at 2.11 Å, I–Ca 1.2 per nm² at 3.55 Å", "structure": {"cell_A": [[0.0, 6.971, 0.0], [-12.36, 0.0, 0.0], [0.0, 0.0, 51.2]], "symbols": "O O Ca Ca S S O O O O O O O O Ca Ca S S O O O O O O O O Ca Ca S S O O O O O O O O Ca Ca S S O O O O O O O O Ca Ca S S O O O O O O O O Ca Ca S S O O O O O O O O Ca Ca S S O O O O O O O O Ca Ca S S O O O O O O O O Ca Ca S S O O O O O O O O Ca Ca S S O O O O O O O O Ca Ca S S O O O O O O O O Ca Ca S S O O O O O O Cu I Cu I Cu I Cu I Cu I Cu I Cu I Cu I Cu I Cu I Cu I Cu I Cu I Cu I Cu I Cu I Cu I Cu I Cu I Cu I Cu I Cu I Cu I Cu I Cu I Cu I Cu I Cu I Cu I Cu I", "substrate_atoms": 144, "positions_from_the_learned_potential_A": [[-12.31, 5.23, 6.52], [-6.23, 1.75, 6.52], [-2.11, 1.74, 7.76], [-4.07, 5.23, 7.76], [-5.25, 1.75, 7.59], [-0.93, 5.23, 7.59], [-1.85, 4.06, 7.53], [-4.33, 2.92, 7.53], [-4.33, 0.57, 7.53], [-1.85, 6.4, 7.53], [-5.99, 1.74, 8.88], [-0.18, 5.23, 8.88], [-3.15, 5.23, 9.97], [-3.03, 1.74, 9.97], [-5.26, 1.74, 11.15], [-0.92, 5.23, 11.15], [-2.15, 1.74, 11.16], [-4.03, 5.23, 11.16], [-4.91, 4.05, 11.15], [-1.27, 2.93, 11.15], [-1.27, 0.56, 11.15], [-4.91, 6.41, 11.15], [-3.02, 1.74, 12.35], [-3.16, 5.23, 12.35], [-0.07, 5.23, 13.45], [-6.11, 1.74, 13.45], [-2.17, 1.74, 14.64], [-4.01, 5.23, 14.64], [-5.24, 1.74, 14.64], [-0.94, 5.23, 14.64], [-1.82, 4.05, 14.64], [-4.36, 2.92, 14.64], [-4.36, 0.56, 14.64], [-1.82, 6.41, 14.64], [-6.11, 1.74, 15.83], [-0.07, 5.23, 15.83], [-3.16, 5.23, 16.92], [-3.02, 1.74, 16.92], [-5.26, 1.74, 18.11], [-0.92, 5.23, 18.11], [-2.15, 1.74, 18.11], [-4.03, 5.23, 18.11], [-4.91, 4.05, 18.11], [-1.27, 2.92, 18.11], [-1.27, 0.56, 18.11], [-4.91, 6.41, 18.11], [-3.02, 1.74, 19.3], [-3.16, 5.23, 19.3], [-0.07, 5.23, 20.4], [-6.11, 1.74, 20.4], [-2.16, 1.75, 21.54], [-3.99, 5.23, 21.57], [-5.24, 1.74, 21.58], [-0.92, 5.24, 21.6], [-1.8, 4.06, 21.64], [-4.36, 2.93, 21.6], [-4.35, 0.56, 21.59], [-1.81, 6.42, 21.63], [-6.12, 1.74, 22.77], [-0.03, 5.25, 22.78], [-3.29, 5.21, 23.96], [-2.91, 1.76, 23.79], [-5.24, 1.77, 24.95], [-0.99, 5.2, 24.94], [-2.18, 1.69, 25.08], [-4.07, 5.28, 25.22], [-4.92, 4.07, 25.39], [-1.32, 2.89, 25.26], [-1.22, 0.54, 25.09], [-5.02, 6.41, 25.22], [-3.19, 1.55, 26.12], [-3.07, 5.42, 26.31], [-6.13, 5.23, 6.52], [-0.05, 1.75, 6.52], [-8.29, 1.74, 7.76], [-10.25, 5.23, 7.76], [-11.43, 1.75, 7.59], [-7.11, 5.23, 7.59], [-8.03, 4.06, 7.53], [-10.51, 2.92, 7.53], [-10.51, 0.57, 7.53], [-8.03, 6.4, 7.53], [-12.17, 1.74, 8.88], [-6.36, 5.23, 8.88], [-9.33, 5.23, 9.97], [-9.21, 1.74, 9.97], [-11.44, 1.74, 11.15], [-7.1, 5.23, 11.15], [-8.33, 1.74, 11.16], [-10.21, 5.23, 11.16], [-11.09, 4.05, 11.15], [-7.45, 2.93, 11.15], [-7.45, 0.56, 11.15], [-11.09, 6.41, 11.15], [-9.2, 1.74, 12.35], [-9.34, 5.23, 12.35], [-6.25, 5.23, 13.45], [-12.29, 1.74, 13.45], [-8.35, 1.74, 14.64], [-10.19, 5.23, 14.64], [-11.42, 1.74, 14.64], [-7.12, 5.23, 14.64], [-8.0, 4.05, 14.64], [-10.54, 2.92, 14.64], [-10.54, 0.56, 14.64], [-8.0, 6.41, 14.64], [-12.29, 1.74, 15.83], [-6.25, 5.23, 15.83], [-9.34, 5.23, 16.92], [-9.2, 1.74, 16.92], [-11.44, 1.74, 18.11], [-7.1, 5.23, 18.11], [-8.33, 1.74, 18.11], [-10.21, 5.23, 18.11], [-11.09, 4.05, 18.11], [-7.45, 2.92, 18.11], [-7.45, 0.56, 18.11], [-11.09, 6.41, 18.11], [-9.2, 1.74, 19.3], [-9.34, 5.23, 19.3], [-6.25, 5.23, 20.4], [-12.29, 1.74, 20.4], [-8.35, 1.74, 21.55], [-10.17, 5.24, 21.56], [-11.42, 1.75, 21.58], [-7.1, 5.22, 21.6], [-7.99, 4.05, 21.63], [-10.53, 2.94, 21.58], [-10.54, 0.56, 21.6], [-7.98, 6.41, 21.64], [-12.29, 1.76, 22.78], [-6.2, 5.22, 22.78], [-9.43, 5.33, 23.91], [-9.12, 1.68, 23.83], [-11.43, 1.73, 25.0], [-7.16, 5.24, 24.95], [-8.36, 1.74, 25.11], [-10.24, 5.22, 25.15], [-11.13, 4.04, 25.09], [-7.45, 2.93, 25.11], [-7.43, 0.58, 25.24], [-11.15, 6.38, 25.32], [-9.34, 1.78, 26.19], [-9.27, 5.13, 26.27], [-10.16, 1.86, 43.3], [-9.67, 6.79, 44.68], [-11.72, 6.18, 43.3], [-12.14, 3.41, 43.27], [-11.55, 2.31, 41.03], [-11.63, 6.69, 40.79], [-9.57, 5.71, 39.58], [-9.57, 3.13, 39.55], [-1.32, 2.23, 37.13], [-1.33, 6.62, 37.15], [-11.63, 5.71, 35.88], [-11.63, 3.13, 35.85], [-11.63, 2.23, 33.43], [-11.63, 6.62, 33.45], [-9.51, 5.75, 32.03], [-9.57, 3.16, 32.17], [-1.34, 2.19, 29.85], [-1.29, 6.63, 29.67], [-9.68, 4.66, 28.24], [-11.78, 3.15, 28.36], [-1.92, 1.86, 43.3], [-1.43, 6.79, 44.68], [-3.48, 6.18, 43.3], [-3.9, 3.41, 43.27], [-3.31, 2.31, 41.03], [-3.39, 6.69, 40.79], [-1.33, 5.71, 39.58], [-1.32, 3.13, 39.55], [-5.45, 2.23, 37.13], [-5.45, 6.62, 37.15], [-3.39, 5.71, 35.88], [-3.39, 3.13, 35.85], [-3.39, 2.23, 33.43], [-3.39, 6.62, 33.45], [-1.33, 5.78, 32.07], [-1.31, 3.18, 32.23], [-5.4, 2.19, 29.95], [-5.4, 6.64, 29.66], [-3.28, 5.67, 28.37], [-3.42, 3.15, 28.74], [-6.04, 1.86, 43.3], [-5.55, 6.79, 44.68], [-7.6, 6.18, 43.3], [-8.02, 3.41, 43.27], [-7.43, 2.31, 41.03], [-7.51, 6.69, 40.79], [-5.45, 5.71, 39.58], [-5.45, 3.13, 39.55], [-9.57, 2.23, 37.13], [-9.57, 6.62, 37.15], [-7.51, 5.71, 35.88], [-7.51, 3.13, 35.85], [-7.51, 2.23, 33.43], [-7.51, 6.62, 33.45], [-5.47, 5.77, 32.07], [-5.46, 3.19, 32.29], [-9.64, 2.54, 29.62], [-9.79, 6.82, 29.72], [-7.69, 5.47, 29.64], [-7.38, 3.18, 28.58]], "relaxed_positions_A": [[-12.31, 5.23, 6.52], [-6.23, 1.75, 6.52], [-2.11, 1.74, 7.76], [-4.07, 5.23, 7.76], [-5.25, 1.75, 7.59], [-0.93, 5.23, 7.59], [-1.85, 4.06, 7.53], [-4.33, 2.92, 7.53], [-4.33, 0.57, 7.53], [-1.85, 6.4, 7.53], [-5.99, 1.74, 8.88], [-0.18, 5.23, 8.88], [-3.15, 5.23, 9.97], [-3.03, 1.74, 9.97], [-5.26, 1.74, 11.15], [-0.92, 5.23, 11.15], [-2.15, 1.74, 11.16], [-4.03, 5.23, 11.16], [-4.91, 4.05, 11.15], [-1.27, 2.93, 11.15], [-1.27, 0.56, 11.15], [-4.91, 6.41, 11.15], [-3.02, 1.74, 12.35], [-3.16, 5.23, 12.35], [-0.07, 5.23, 13.45], [-6.11, 1.74, 13.45], [-2.17, 1.74, 14.64], [-4.01, 5.23, 14.64], [-5.24, 1.74, 14.64], [-0.94, 5.23, 14.64], [-1.82, 4.05, 14.64], [-4.36, 2.92, 14.64], [-4.36, 0.56, 14.64], [-1.82, 6.41, 14.64], [-6.11, 1.74, 15.83], [-0.07, 5.23, 15.83], [-3.16, 5.23, 16.92], [-3.02, 1.74, 16.92], [-5.26, 1.74, 18.11], [-0.92, 5.23, 18.11], [-2.15, 1.74, 18.11], [-4.03, 5.23, 18.11], [-4.91, 4.05, 18.11], [-1.27, 2.92, 18.11], [-1.27, 0.56, 18.11], [-4.91, 6.41, 18.11], [-3.02, 1.74, 19.3], [-3.16, 5.23, 19.3], [-0.07, 5.23, 20.4], [-6.11, 1.74, 20.4], [-2.15, 1.74, 21.58], [-4.01, 5.22, 21.59], [-5.23, 1.73, 21.58], [-0.94, 5.23, 21.59], [-1.82, 4.05, 21.6], [-4.35, 2.92, 21.59], [-4.35, 0.55, 21.57], [-1.83, 6.41, 21.59], [-6.11, 1.72, 22.78], [-0.06, 5.24, 22.78], [-3.29, 5.2, 23.85], [-2.92, 1.71, 23.82], [-5.21, 1.73, 24.99], [-0.99, 5.19, 25.02], [-2.17, 1.69, 25.1], [-4.03, 5.23, 25.15], [-4.93, 4.05, 25.26], [-1.29, 2.89, 25.19], [-1.22, 0.54, 25.14], [-4.98, 6.39, 25.17], [-3.15, 1.62, 26.18], [-3.04, 5.31, 26.21], [-6.13, 5.23, 6.52], [-0.05, 1.75, 6.52], [-8.29, 1.74, 7.76], [-10.25, 5.23, 7.76], [-11.43, 1.75, 7.59], [-7.11, 5.23, 7.59], [-8.03, 4.06, 7.53], [-10.51, 2.92, 7.53], [-10.51, 0.57, 7.53], [-8.03, 6.4, 7.53], [-12.17, 1.74, 8.88], [-6.36, 5.23, 8.88], [-9.33, 5.23, 9.97], [-9.21, 1.74, 9.97], [-11.44, 1.74, 11.15], [-7.1, 5.23, 11.15], [-8.33, 1.74, 11.16], [-10.21, 5.23, 11.16], [-11.09, 4.05, 11.15], [-7.45, 2.93, 11.15], [-7.45, 0.56, 11.15], [-11.09, 6.41, 11.15], [-9.2, 1.74, 12.35], [-9.34, 5.23, 12.35], [-6.25, 5.23, 13.45], [-12.29, 1.74, 13.45], [-8.35, 1.74, 14.64], [-10.19, 5.23, 14.64], [-11.42, 1.74, 14.64], [-7.12, 5.23, 14.64], [-8.0, 4.05, 14.64], [-10.54, 2.92, 14.64], [-10.54, 0.56, 14.64], [-8.0, 6.41, 14.64], [-12.29, 1.74, 15.83], [-6.25, 5.23, 15.83], [-9.34, 5.23, 16.92], [-9.2, 1.74, 16.92], [-11.44, 1.74, 18.11], [-7.1, 5.23, 18.11], [-8.33, 1.74, 18.11], [-10.21, 5.23, 18.11], [-11.09, 4.05, 18.11], [-7.45, 2.92, 18.11], [-7.45, 0.56, 18.11], [-11.09, 6.41, 18.11], [-9.2, 1.74, 19.3], [-9.34, 5.23, 19.3], [-6.25, 5.23, 20.4], [-12.29, 1.74, 20.4], [-8.34, 1.74, 21.58], [-10.19, 5.23, 21.59], [-11.42, 1.74, 21.59], [-7.12, 5.23, 21.59], [-8.01, 4.04, 21.6], [-10.53, 2.92, 21.59], [-10.53, 0.56, 21.58], [-8.01, 6.41, 21.59], [-12.28, 1.74, 22.78], [-6.24, 5.22, 22.78], [-9.4, 5.34, 23.89], [-9.11, 1.64, 23.83], [-11.43, 1.72, 25.07], [-7.12, 5.21, 25.01], [-8.34, 1.71, 25.1], [-10.22, 5.22, 25.12], [-11.1, 4.03, 25.04], [-7.44, 2.9, 25.08], [-7.41, 0.55, 25.23], [-11.14, 6.37, 25.29], [-9.31, 1.75, 26.19], [-9.26, 5.13, 26.24], [-10.15, 1.88, 43.29], [-9.65, 6.81, 44.68], [-11.7, 6.2, 43.29], [-12.13, 3.43, 43.26], [-11.54, 2.33, 41.02], [-11.61, 6.71, 40.78], [-9.55, 5.73, 39.57], [-9.55, 3.15, 39.55], [-1.31, 2.25, 37.12], [-1.31, 6.64, 37.14], [-11.61, 5.73, 35.87], [-11.61, 3.15, 35.85], [-11.61, 2.25, 33.42], [-11.61, 6.64, 33.44], [-9.5, 5.78, 32.05], [-9.55, 3.18, 32.13], [-1.38, 2.25, 29.87], [-1.21, 6.72, 29.61], [-9.67, 4.66, 28.26], [-11.79, 3.17, 28.29], [-1.91, 1.88, 43.29], [-1.41, 6.81, 44.68], [-3.46, 6.2, 43.29], [-3.89, 3.43, 43.26], [-3.29, 2.33, 41.02], [-3.37, 6.71, 40.78], [-1.31, 5.73, 39.57], [-1.31, 3.15, 39.55], [-5.43, 2.25, 37.12], [-5.43, 6.64, 37.14], [-3.37, 5.73, 35.87], [-3.37, 3.15, 35.85], [-3.37, 2.25, 33.42], [-3.37, 6.64, 33.44], [-1.37, 5.8, 31.99], [-1.29, 3.21, 32.24], [-5.37, 2.31, 29.97], [-5.52, 6.78, 29.62], [-3.36, 5.53, 30.23], [-3.4, 3.39, 28.84], [-6.03, 1.88, 43.29], [-5.53, 6.81, 44.68], [-7.58, 6.2, 43.29], [-8.01, 3.43, 43.26], [-7.41, 2.33, 41.02], [-7.49, 6.71, 40.78], [-5.43, 5.73, 39.57], [-5.43, 3.15, 39.55], [-9.55, 2.25, 37.12], [-9.55, 6.64, 37.14], [-7.49, 5.73, 35.87], [-7.49, 3.15, 35.85], [-7.49, 2.25, 33.42], [-7.49, 6.64, 33.44], [-5.38, 5.81, 32.0], [-5.44, 3.24, 32.32], [-9.64, 2.54, 29.59], [-9.82, 6.85, 29.71], [-7.72, 5.48, 29.68], [-7.36, 3.24, 28.54]], "largest_force_eV_per_A": 0.075}, "notes_on_the_results": {"warnings": ["The joined cell has rearranged, moving an atom of Cu in CuI by 2.2 Å, and another search could end elsewhere.", "Alone, the slab of CuI has rearranged, moving an atom of Cu by 1.9 Å. Its bare levels are that slab's, and the work is measured against it."]}, "run_times": ["structure search with the learned potential PET-MAD and D3 (204 atoms): 785 s on 16 vCPUs (AMD EPYC).", "r²SCAN+rVV10 potentials and edges of a bulk crystal in our DFT code, 2 runs (4 to 12 atoms): 5 to 6 s each on 16 vCPUs (AMD EPYC).", "HSE06 band edges of a bulk crystal in our DFT code, 2 runs (4 to 12 atoms): 8 s each on 16 vCPUs (AMD EPYC).", "r²SCAN+rVV10 relaxation of a slab in our DFT code, 3 runs (60 to 204 atoms): 94 to 1,648 s each on 16 vCPUs (Intel Xeon).", "r²SCAN+rVV10 single point of a slab in our DFT code, 3 runs (60 to 204 atoms): 97 to 451 s each on 16 vCPUs (Intel Xeon)."]}